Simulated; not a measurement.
{"film": "amorphous In–Zn oxide (In:Zn = 1:1)", "defect": "an oxygen vacancy", "series": "Oxygen vacancies in amorphous In–Zn oxide (In:Zn = 1:1), from site to site", "method": "Plane-wave PAW DFT in our DFT code, at the one k-point (¼, ¼, ¼) and at the film's own fixed lattice. r²SCAN found the structures, with the middle of a smooth cutoff at 330 eV in the searches and then at 540 eV. HSE06, DD-PBE0 and HISS are single points at those structures, at 510 eV. DD-PBE0 has 1/ε∞ = 0.248 of exact exchange, by the film's calculated ε∞, and HISS is a double range-separated hybrid. An even number of electrons was relaxed without spin, and then tested for a lower magnetic state in r²SCAN, but in the hybrids only at saddles with a narrow gap. \"HSE06, relaxed\" is no single point, but has each structure converged again in HSE06. At each charge DFT relaxed starting structures about the site, and for a full shell that stayed there a learned potential proposed more. The lowest form at the site was taken, which needn't be the lowest in the cell. Where hops were searched, it then settled, step by step, into any lower minimum that it reaches with its electrons kept, either over less than 0.2 eV or, if that minimum is no hop away, by a way no higher than its lowest hop. Values are for the settled form unless they say otherwise. A vacancy lies at that O site of the perfect film which is left over when all O are matched to those by the least movement, so it can move while trapped electrons stay on some of the same metals. An ionised one often settles at another site, and its main level then includes that move. Annealing, which wasn't done, would let an ionised one find lower sites and the glass close up further about it, and so raise its levels. A hop moves an O or H by over 1.5 Å to another site, or changes what an H is bonded to. It keeps any trapped electrons at every minimum and saddle on its way, and in r²SCAN has a barrier back of at least 0.15 eV. Its barrier is r²SCAN's highest saddle over the start, with no zero-point energy or correction for images. Where it has several, those within 0.1 eV of that one were tested too, and some lower ones, as where its prefactor is large. Its rate adds the waiting time over any of them that lengthens the wait by a quarter or more in some method. An untested one may still be the slowest. A rate is along that one way, and counts no time in any minimum but the start. A hop's end may fall further. A single hop may be undone, so these aren't the activation energies of diffusion. Climbing-image nudged elastic bands (NEBs) ran towards the likeliest neighbouring minima. A saddle was sought at each hump, and any that converged was relaxed down both sides, until saddles, or NEBs with no hump, joined the two ends, or a few rounds had run. The lowest hops found are given, with each sort of end in turn. Rates are from harmonic transition-state theory with quantum modes and no thermal expansion, times Skodje and Truhlar's tunnelling factor for a parabolic barrier. A prefactor is one saddle's rate divided by exp(−barrier/kT), so it includes the zero-point energy, which the barrier leaves out. Every method's rate has r²SCAN's prefactor, in which any other mode within 15 cm⁻¹ of zero counts as 15. The modes are the whole cell's, at the lower cutoff. Structures and charges are r²SCAN's. In, Ga and Zn count as bonded to O within 2.65, 2.35 and 2.5 Å, and to H within 2.45, 2.2 and 2.25. A bond to O is broken or made if it passes that by 0.15 Å on both sides. Coordinates are in Å from the O, the vacant site, the H or the middle of two H.", "film's_making": "The film is modelled by 7 cubic, periodic and stoichiometric cells of 162 atoms, with no surface and no hydrogen of their own. A learned potential cooled each from a melt, at 10 K/ps from 1,900 to 700 K, at no pressure. 5 more of this film's cells were dropped for beginning to crystallise. r²SCAN relaxed the cells to zero pressure, though a cube keeps a shear stress of about 1 GPa, and aged them: it put a vacancy (neutral, and +2) or a proton at each O, or a hydride beside each metal atom, relaxed, undid that and relaxed again, and kept any form that was over 0.04 eV lower with no O–O or metal–metal bond. A wider search can still find lower ones. A sputtered or ALD film isn't made so, and its structure may differ.", "known_errors": "At 34 sites r²SCAN's search was repeated with twice the effort and another seed. Of their 50 lowest barriers, 37 stayed within 0.05 eV. The rest moved by a median of 24%, and three several-fold, mostly as the defect began in another form. At the full cutoff and with opposite finite differences, 12 hops' r²SCAN prefactors moved by 0.08 of a decade (root mean square; 20%), but the harmonic approximation itself wasn't tested. Converged again in cells eight times as large, in r²SCAN at the lower cutoff, 61 barriers moved by 0.10 eV (root mean square; 12% of their mean), and most where the defect rearranges the film widely. Nine more had saddles whose filled level lay over r²SCAN's conduction edge or within 0.3 eV of it, and at least four of those ionised. Even with their electrons kept at the defect, the nine fell by 25% on average (17% in HSE06 at those structures), and two by over 75%. At the same structures, 31 r²SCAN barriers differed in VASP by 0.05 eV (root mean square; 6%). Against the RPA at the same structures, 36 barriers of defects with H were on average 12% lower in r²SCAN, and 7 to 8% in HSE06 and DD-PBE0, while HISS's scattered by 12%. For 24 of bare vacancies, the root mean square difference was 5% in HSE06 and DD-PBE0, 10% in r²SCAN and 14% in HISS. ", "lab_check": "We found no measured barrier or rate that is known to be this defect's, so these values are unchecked. Models of films' anneals and transistors' drift that were built on like calculations have missed their tests against measurements.", "cell": {"atoms": "In36 Zn36 O90", "side_Å": 12.79, "film's_density_g/cm³": 6.32}, "site": "cell 5, site 148 (In4), an O that was chosen at random, apart from its cell's others", "charges": [{"charge": "+2", "start": {"vacant_O_site_in_the_perfect_film": {"its_metals_(and_how_many_O_each_has)": "In at 2.09 Å (5 O), In at 2.12 Å (5 O), In at 2.24 Å (6 O), In at 2.29 Å (6 O)", "Bader_charge_e": -1.29, "electron's_potential_energy_over_the_mean_at_O_eV": -0.14}}, "search": "11 relaxations at neighbouring places, 35 NEBs and 37 saddles", "hops": [{"hop": "the vacancy moves", "saddles_on_the_way": 2, "at_the_highest": "a rearrangement on the way", "film's_change": {"furthest_move": "O by 2.40 Å", "move_over_0.5_Å": "6 O, 2 In and 1 Zn", "bonds_broken": "4 In–O and 4 Zn–O", "bonds_made": "5 In–O and 2 Zn–O"}, "saddle": {"its_unstable_mode_moves_most": "O", "moving_O's_metals": "In at 2.07 Å (5 O), In at 2.18 Å (5 O), In at 2.59 Å (6 O)", "atoms_within_3.5_Å_of_the_moving_O_xyz": "O 0.00 0.00 0.00; In -1.35 0.95 -1.25; In -0.54 -0.91 1.91; In 2.51 -0.66 -0.02; O 1.38 -1.61 1.67; O 0.41 2.47 -1.29; In 1.26 2.46 0.57; In 0.25 -1.91 -2.09; O 1.83 -0.49 -2.34; O -2.89 -0.47 -0.86; O 2.68 1.07 1.10; O -0.49 -3.13 -0.59; Zn -2.28 -2.30 -0.57; O -2.26 -1.98 1.44; O 0.38 2.43 2.45", "imaginary_wavenumber_cm⁻¹": 101}, "end": {"metals_about_the_emptied_site": "In2Zn2"}, "end_over_the_start_eV": {"r²SCAN": -0.15, "HSE06": -0.16, "DD-PBE0": -0.17, "HISS": -0.32, "HSE06, relaxed": -0.17}, "barrier_eV": {"r²SCAN": 0.61, "HSE06": 0.71, "DD-PBE0": 0.71, "HISS": 0.79, "HSE06, relaxed": 0.68}, "barrier's_range_across_methods": {"eV": 0.18, "percent_of_their_mean": 26}, "repeats": [{"method": "Exact exchange with RPA correlation in our DFT code, on r²SCAN's orbitals, with a screening cutoff of 200 eV and at the same k-point and structures. The program warns of so coarse a mesh, but in one InGaZnO₄ cell a 2×2×2 one moved a level and two barriers by under 0.01 eV (about 1% of a barrier).", "barrier_eV": 0.77}], "zero-point_change_eV": -0.05, "other_saddles_that_slow_it": [{"over_r²SCAN's_highest_eV": {"r²SCAN": -0.06, "HSE06": -0.08, "DD-PBE0": -0.08, "HISS": -0.08}, "imaginary_wavenumber_cm⁻¹": 37, "zero-point_change_eV": -0.04, "prefactor_THz": {"100 °C": 450.0, "250 °C": 420.0, "400 °C": 410.0}}], "rates": {"100 °C": {"prefactor_THz": 1900.0, "log10_of_the_rate_per_second": {"r²SCAN": 6.8, "HSE06": 5.5, "DD-PBE0": 5.6, "HISS": 4.4, "HSE06, relaxed": 5.9}, "range_in_decades": 2.4}, "250 °C": {"prefactor_THz": 1800.0, "log10_of_the_rate_per_second": {"r²SCAN": 9.1, "HSE06": 8.2, "DD-PBE0": 8.2, "HISS": 7.4, "HSE06, relaxed": 8.4}, "range_in_decades": 1.7}, "400 °C": {"prefactor_THz": 1800.0, "log10_of_the_rate_per_second": {"r²SCAN": 10.3, "HSE06": 9.6, "DD-PBE0": 9.6, "HISS": 9.0, "HSE06, relaxed": 9.8}, "range_in_decades": 1.3}}, "notes": ["Its prefactor is unusually large, as the modes are much softer at the saddle. The harmonic rate may be too high.", "Its rates count the other saddle given too, while the barrier and the prefactor beside them are those of r²SCAN's highest alone. A height over it is from single points at both saddles, as the search left them, with spin tested only at a narrow gap. Relaxed HSE06 takes HSE06's."]}, {"hop": "the vacancy moves", "saddles_on_the_way": 3, "at_the_highest": "a rearrangement on the way", "film's_change": {"furthest_move": "O by 2.98 Å", "move_over_0.5_Å": "15 O, 5 In and 4 Zn", "bonds_broken": "7 In–O and 9 Zn–O", "bonds_made": "11 In–O and 6 Zn–O"}, "saddle": {"its_unstable_mode_moves_most": "O", "moving_O's_metals": "Zn at 1.99 Å (4 O), Zn at 1.99 Å (4 O), In at 2.00 Å (4 O)", "atoms_within_3.5_Å_of_the_moving_O_xyz": "O 0.00 0.00 0.00; Zn 0.05 -1.94 -0.41; Zn -1.37 -0.33 1.41; In 0.87 1.50 -0.99; O -0.06 -1.93 1.65; O -1.34 1.57 2.06; In 1.38 -0.81 2.51; Zn -2.06 2.22 0.21; O -0.73 2.85 -1.20; O 0.51 -1.46 -2.84; O -3.20 0.76 -0.32; O 1.79 -2.72 -0.64; Zn -2.64 0.25 -2.09; O 3.29 0.13 -1.15", "imaginary_wavenumber_cm⁻¹": 79}, "end": {"metals_about_the_emptied_site": "InZn3"}, "end_over_the_start_eV": {"r²SCAN": 0.43, "HSE06": 0.45, "DD-PBE0": 0.45, "HISS": 0.38, "HSE06, relaxed": 0.45}, "barrier_eV": {"r²SCAN": 1.27, "HSE06": 1.33, "DD-PBE0": 1.33, "HISS": 1.38, "HSE06, relaxed": 1.34}, "barrier's_range_across_methods": {"eV": 0.11, "percent_of_their_mean": 8}, "zero-point_change_eV": -0.03, "other_saddles_that_slow_it": [{"over_r²SCAN's_highest_eV": {"r²SCAN": -0.12, "HSE06": -0.12, "DD-PBE0": -0.12, "HISS": -0.06}, "imaginary_wavenumber_cm⁻¹": 51, "zero-point_change_eV": -0.04, "prefactor_THz": {"100 °C": 130.0, "250 °C": 120.0, "400 °C": 110.0}}], "rates": {"100 °C": {"prefactor_THz": 130.0, "log10_of_the_rate_per_second": {"r²SCAN": -3.0, "HSE06": -3.8, "DD-PBE0": -3.9, "HISS": -4.5, "HSE06, relaxed": -4.0}, "range_in_decades": 1.5}, "250 °C": {"prefactor_THz": 130.0, "log10_of_the_rate_per_second": {"r²SCAN": 1.9, "HSE06": 1.3, "DD-PBE0": 1.3, "HISS": 0.7, "HSE06, relaxed": 1.2}, "range_in_decades": 1.1}, "400 °C": {"prefactor_THz": 130.0, "log10_of_the_rate_per_second": {"r²SCAN": 4.6, "HSE06": 4.1, "DD-PBE0": 4.1, "HISS": 3.7, "HSE06, relaxed": 4.0}, "range_in_decades": 0.9}}, "notes": ["Its rates count the other saddle given too, while the barrier and the prefactor beside them are those of r²SCAN's highest alone. A height over it is from single points at both saddles, as the search left them, with spin tested only at a narrow gap. Relaxed HSE06 takes HSE06's."]}, {"hop": "the vacancy moves", "saddles_on_the_way": 2, "film's_change": {"furthest_move": "O by 2.41 Å", "move_over_0.5_Å": "12 O, 7 In and 4 Zn", "bonds_broken": "7 In–O and 5 Zn–O", "bonds_made": "10 In–O and 3 Zn–O"}, "saddle": {"its_unstable_mode_moves_most": "O", "moving_O's_metals": "In at 2.06 Å (4 O), Zn at 2.11 Å (5 O), In at 2.17 Å (5 O)", "atoms_within_3.5_Å_of_the_moving_O_xyz": "O 0.00 0.00 0.00; In 0.89 0.79 -1.69; Zn 0.44 -0.49 2.01; In -2.10 0.48 0.30; O -1.49 -1.32 1.55; In -0.86 -2.53 0.02; O -1.71 1.86 -1.19; O 2.49 -0.52 -1.40; In 1.49 2.43 0.97; O 0.66 1.46 2.63; O 2.03 -1.78 1.60; O 1.24 2.84 -1.12; O 0.88 -3.21 -0.87", "imaginary_wavenumber_cm⁻¹": 128}, "end": {"metals_about_the_emptied_site": "In3Zn"}, "end_over_the_start_eV": {"r²SCAN": -0.05, "HSE06": 0.08, "DD-PBE0": 0.07, "HISS": 0.12, "HSE06, relaxed": 0.09}, "barrier_eV": {"r²SCAN": 1.44, "HSE06": 1.56, "DD-PBE0": 1.56, "HISS": 1.67, "HSE06, relaxed": 1.56}, "barrier's_range_across_methods": {"eV": 0.24, "percent_of_their_mean": 15}, "zero-point_change_eV": -0.04, "rates": {"100 °C": {"prefactor_THz": 84.0, "log10_of_the_rate_per_second": {"r²SCAN": -5.5, "HSE06": -7.2, "DD-PBE0": -7.2, "HISS": -8.7, "HSE06, relaxed": -7.2}, "range_in_decades": 3.2}, "250 °C": {"prefactor_THz": 78.0, "log10_of_the_rate_per_second": {"r²SCAN": 0.0, "HSE06": -1.2, "DD-PBE0": -1.2, "HISS": -2.2, "HSE06, relaxed": -1.1}, "range_in_decades": 2.3}, "400 °C": {"prefactor_THz": 76.0, "log10_of_the_rate_per_second": {"r²SCAN": 3.1, "HSE06": 2.2, "DD-PBE0": 2.2, "HISS": 1.3, "HSE06, relaxed": 2.2}, "range_in_decades": 1.8}}}]}, {"charge": "0", "start": {"vacant_O_site_in_the_perfect_film": {"its_metals_(and_how_many_O_each_has)": "In at 2.09 Å (5 O), In at 2.12 Å (5 O), In at 2.24 Å (6 O), In at 2.29 Å (6 O)", "Bader_charge_e": -1.29, "electron's_potential_energy_over_the_mean_at_O_eV": -0.14}, "trapped_electrons": {"of_the_highest_filled_level": "In with 3 O has 17% (and gains 0.71 e), In with 4 O has 10% (and gains 0.41 e)", "closest_of_those_metals": "In–In at 2.92 Å, against 3.76 in the perfect film"}}, "search": "12 relaxations at neighbouring places, 13 NEBs and 14 saddles", "ionising": "It can give electrons to the conduction band. In r²SCAN the lowest such way found has its top 0.67 eV over the start. That is only an upper bound, and has no rate, since the band lies well over its true edge at this k-point.", "hops": "None with a converged saddle and its electrons trapped all the way was found within about 3.5 eV, which doesn't show that there is none."}], "note_on_the_runs": "A run of rough relaxations has up to four, with the time of all and the steps of the longest.", "run_times": ["rough r²SCAN relaxations of a search, in our DFT code, 6 runs (161 atoms): 231 to 488 s each on 8 vCPUs (AMD EPYC).", "rough r²SCAN bands, with their saddles and descents, in our DFT code, 48 runs (161 atoms): 105 to 1,339 s each on 8 vCPUs (AMD EPYC, Intel Xeon).", "r²SCAN saddle search and single point, in our DFT code, 4 runs (161 atoms): 180 to 281 s each on 8 vCPUs (AMD EPYC).", "single points in HSE06, DD-PBE0, HISS, with the search for lower states, in our DFT code, 6 runs (161 atoms): 35 to 36 s each on one H200.", "HSE06 saddle search and single point, in our DFT code, 3 runs (161 atoms): 25 to 28 s each on one H200.", "r²SCAN relaxation and single point, in our DFT code, 3 runs (161 atoms): 136 to 171 s each on 8 vCPUs (AMD EPYC).", "HSE06 relaxation and single point, in our DFT code, 3 runs (161 atoms): 19 to 27 s each on one H200.", "the whole cell's rough r²SCAN force constants, by finite differences, in our DFT code, 4 runs (161 atoms): 143 to 153 s each on one H200.", "single point with r²SCAN, then the RPA, in our DFT code, 2 runs (161 atoms): 82 to 83 s each on one H200.", "the whole cell's rough r²SCAN force constants, by finite differences, in our DFT code, 3 runs (161 atoms): 160 to 197 s each on one H100.", "single points in r²SCAN, HSE06, DD-PBE0, HISS, with the search for lower states, in our DFT code, 5 runs (161 atoms): 40 to 58 s each on one H100."]}